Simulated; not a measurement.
{"series": "Ordered monolayers: R–NH₂ → RNH₂*; bare rutile TiO₂(110); 5.23 molecules per nm²", "what_changes": "the tail", "about": "These values are gathered from the members' own records, and the series may have further members that aren't given here. A pair of members is compared in the methods that have both. The methods disagree on it if two put it in opposite orders, each by more than any stated margin, and it's otherwise too close to tell if one is within that margin. Signs are counted likewise. A percentage is null where the mean size is within the margin. Agreement between methods doesn't show that they're right.", "quantities": [{"quantity": "the energy of the equation, per molecule, in eV", "methods_and_checks": ["Plane-wave PAW DFT in VASP 6.6.1, at 0 K with no vibrations. rev-vdW-DF2 relaxed the structures, and r²SCAN+rVV10, optB88-vdW and BEEF-vdW are single points on those. These calculations missed our marks against measured monolayers, as their changes of work function are off by 69 to 87%, mostly too negative, and their energies are unchecked. A second, harder search of 55 random layers found a packing over 0.1 eV lower for 3 of them, by up to 0.3 eV (16%). It moved their changes of work function, which depend strongly on the packing, by about 0.14 eV (12%) on average, and by up to 1.6 eV."], "members": [{"member": "R = butyl", "note": "Not every molecule has a bond to the face, going by distances.", "rev-vdW-DF2": -1.22, "r²SCAN+rVV10": -1.29, "optB88-vdW": -1.42, "BEEF-vdW": -0.95}, {"member": "R = phenyl", "note": "Not every molecule has a bond to the face, going by distances.", "rev-vdW-DF2": -1.1, "r²SCAN+rVV10": -1.19, "optB88-vdW": -1.31, "BEEF-vdW": -0.84}, {"member": "R = dodecyl", "note": "Not every molecule has a bond to the face, going by distances.", "rev-vdW-DF2": -1.9, "r²SCAN+rVV10": -1.97, "optB88-vdW": -2.39, "BEEF-vdW": -1.47}, {"member": "R = octadecyl", "note": "Not every molecule has a bond to the face, going by distances.", "rev-vdW-DF2": -2.42, "r²SCAN+rVV10": -2.51, "optB88-vdW": -3.13, "BEEF-vdW": -1.8}], "agreement": {"margin": 0.1, "all methods": {"on_each_member's_sign": {"agree": 4, "disagree": 0}, "on_each_pair's_order": {"agree": 5, "disagree": 0, "too_close_to_tell": 1}}, "r²SCAN+rVV10 against rev-vdW-DF2": {"on_each_member's_sign": {"agree": 4, "disagree": 0}, "on_each_pair's_order": {"agree": 5, "disagree": 0, "too_close_to_tell": 1}, "mean_difference": -0.08, "mean_absolute_difference_as_percent_of_the_mean_size": 4.8, "mean_absolute_difference_in_changes_between_members_as_percent_of_their_mean_size": 1.7}, "optB88-vdW against rev-vdW-DF2": {"on_each_member's_sign": {"agree": 4, "disagree": 0}, "on_each_pair's_order": {"agree": 6, "disagree": 0}, "mean_difference": -0.403, "mean_absolute_difference_as_percent_of_the_mean_size": 24.2, "mean_absolute_difference_in_changes_between_members_as_percent_of_their_mean_size": 39.0}, "BEEF-vdW against rev-vdW-DF2": {"on_each_member's_sign": {"agree": 4, "disagree": 0}, "on_each_pair's_order": {"agree": 6, "disagree": 0}, "mean_difference": 0.395, "mean_absolute_difference_as_percent_of_the_mean_size": 23.8, "mean_absolute_difference_in_changes_between_members_as_percent_of_their_mean_size": 26.7}}}, {"quantity": "the change of work function, in eV", "methods_and_checks": ["Plane-wave PAW DFT in VASP 6.6.1, at 0 K with no vibrations. rev-vdW-DF2 relaxed the structures, and r²SCAN+rVV10, optB88-vdW and BEEF-vdW are single points on those. These calculations missed our marks against measured monolayers, as their changes of work function are off by 69 to 87%, mostly too negative, and their energies are unchecked. A second, harder search of 55 random layers found a packing over 0.1 eV lower for 3 of them, by up to 0.3 eV (16%). It moved their changes of work function, which depend strongly on the packing, by about 0.14 eV (12%) on average, and by up to 1.6 eV."], "members": [{"member": "R = butyl", "note": "Not every molecule has a bond to the face, going by distances.", "rev-vdW-DF2": -1.81, "r²SCAN+rVV10": -1.83, "optB88-vdW": -1.82, "BEEF-vdW": -1.77}, {"member": "R = phenyl", "note": "Not every molecule has a bond to the face, going by distances.", "rev-vdW-DF2": -0.63, "r²SCAN+rVV10": -0.64, "optB88-vdW": -0.64, "BEEF-vdW": -0.61}, {"member": "R = dodecyl", "note": "Not every molecule has a bond to the face, going by distances.", "rev-vdW-DF2": -1.78, "r²SCAN+rVV10": -1.79, "optB88-vdW": -1.78, "BEEF-vdW": -1.74}, {"member": "R = octadecyl", "note": "Not every molecule has a bond to the face, going by distances.", "rev-vdW-DF2": -1.66, "r²SCAN+rVV10": -1.67, "optB88-vdW": -1.66, "BEEF-vdW": -1.62}], "agreement": {"margin": 0.3, "all methods": {"on_each_member's_sign": {"agree": 4, "disagree": 0}, "on_each_pair's_order": {"agree": 3, "disagree": 0, "too_close_to_tell": 3}}, "r²SCAN+rVV10 against rev-vdW-DF2": {"on_each_member's_sign": {"agree": 4, "disagree": 0}, "on_each_pair's_order": {"agree": 3, "disagree": 0, "too_close_to_tell": 3}, "mean_difference": -0.0125, "mean_absolute_difference_as_percent_of_the_mean_size": 0.9, "mean_absolute_difference_in_changes_between_members_as_percent_of_their_mean_size": 0.8}, "optB88-vdW against rev-vdW-DF2": {"on_each_member's_sign": {"agree": 4, "disagree": 0}, "on_each_pair's_order": {"agree": 3, "disagree": 0, "too_close_to_tell": 3}, "mean_difference": -0.005, "mean_absolute_difference_as_percent_of_the_mean_size": 0.3, "mean_absolute_difference_in_changes_between_members_as_percent_of_their_mean_size": 1.1}, "BEEF-vdW against rev-vdW-DF2": {"on_each_member's_sign": {"agree": 4, "disagree": 0}, "on_each_pair's_order": {"agree": 3, "disagree": 0, "too_close_to_tell": 3}, "mean_difference": 0.035, "mean_absolute_difference_as_percent_of_the_mean_size": 2.4, "mean_absolute_difference_in_changes_between_members_as_percent_of_their_mean_size": 1.6}}}]}